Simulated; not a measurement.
{"property": "local vibrational modes of a defect", "host": "β-Ga₂O₃", "formula": "Ga2O3", "defect": "C on a site of O paired with N on a site of O", "symbol": "C_O–N_O", "charge": "-1", "space_group_of_the_host": "C2/m", "series": ["Local modes of C on a site of O paired with another defect, in β-Ga₂O₃", "Local modes of C_O–N_O in β-Ga₂O₃, by charge", "Local modes of C_O–N_O(-1) across hosts"], "method": "Every value is calculated by DFT, and not measured, in the plane-wave PAW program VASP 6.6.1, and is in the meta-GGA r²SCAN unless it's under another method's name. The cell has 80 sites, on the lattice of r²SCAN in our DFT code, with one mean-value k-point, a cutoff of 500 eV and the PAW files C_GW_new, Ga_d_GW, N_GW_new and O_GW_new. Its charge has a uniform background, and its forces no correction for that. Each run began with a rough one in PBEsol, from neutral atoms, whose mismatch in charge can set off a BRMIX warning there. The form and spin that it starts from were the lowest at this charge in HSE06, in a search of many sites, shapes and spins in our DFT code, on an earlier build, in which this charge is stable for some Fermi levels. That leaves out states whose carrier spreads into the host's bands. Such a search misses a lower form in about 4% of cases. r²SCAN relaxed that start, and moved each light atom (N#2 and C#1) by ±0.02 Å along three axes. The other force constants began as the perfect supercell's in r²SCAN, with guessed springs for new bonds. Those that a local mode needs were then calculated, by further moves along it, until at least 95% of it lay along calculated moves. That analysis is by our own code. To compare methods, the screened hybrid HSE06 and the GGAs PBEsol and RPBE were each set to relax the defect in that cell, and to move it there along the highest of those modes, up to three (only the highest of a degenerate set), allowing for a small change in their shape. All keep that one lattice. Each method's own would change its values. There is no dispersion term, spin–orbit coupling, temperature or zero-point expansion of the lattice.", "lab_check": "For modes of heavier atoms, r²SCAN passed a check against 45 measured lines in semiconductors, with none in an oxide. It found no mode for one. Its harmonic values of the rest were 2.0% off on average and 9% at worst, and its changes between defects in one host were 8% off, with the right sign in 269 of the 270 that were over 3%. HSE06 was about 2% off, and PBEsol and RPBE 3 to 4% too low. Over both H and heavier atoms, 45 isotope shifts were 4.6% off. Most of the measured lines were read in abstracts, reviews and tables, and no mode in a gap of the host's bands was among them.", "known_error": "In 95 defects in oxides, nitrides and other crystals with wide gaps, a cell of about twice this size changed local modes by 0.5% on average and 2.6% at most, but for one that relaxed otherwise. A 2×2×2 k-mesh changed those of about 120 defects by 0.2% on average and 3% at most. Harder PAW files at 950 eV changed 115 defects' modes by 0.5% on average and 7% at most. Moving every atom changed three defects' by at most 0.2%. A mode near a band's edge can count as local in one cell and not in another, and one can be missed if it's weakly localised, above all in a gap, or if it lies mostly on a displaced neighbour. Under 1,000 cm⁻¹ HSE06's values, which come from its forces, are now and then rough. ", "definitions": "A local mode here lies outside the perfect crystal's phonon bands (over 1% above their top, or in a gap and 2.5% clear of them), and has at least 30% of its kinetic energy on the light atoms and their neighbours. The defect's other atoms may have modes of their own, which are given apart, and only where they were calculated and lie over 2% above the bands. The point group is that of the atoms within about 3 Å of the defect, to 0.05 Å. Modes that it makes degenerate are given as one, at their mean, since the cell's shape and its k-points can split them, and can lower the point group too. Wavenumbers are harmonic unless they're called anharmonic, and are for each element's commonest isotope. Whether a mode shows in infrared absorption or Raman scattering isn't calculated. A light atom's force constants and own wavenumbers are with every other atom held, along its three principal axes, and aren't lines of a spectrum. Its quartiles are those of the wavenumbers among which its kinetic energy along that axis is shared once all atoms move. Inside the host's bands these are rough, since they rest mostly on the perfect crystal's force constants, and are no sharp lines. A small v is a vacancy.", "structure_in_r²SCAN": {"shape": "One C lies 0.65 Å from a 3-fold site of O, with 1 N at 1.56 Å and 3 Ga at 1.93 to 1.97 Å. One N lies 0.61 Å from a 3-fold site of O, with 1 C at 1.56 Å and 3 Ga at 1.91 to 2.01 Å. Those two atoms are 1.56 Å apart.", "point_group": "C1, but within 0.15 Å of Cs", "atoms_Å": {"C#1": "0.000 0.000 0.000", "N#2": "0.394 0.010 -1.513", "Ga#3": "-0.470 -1.494 -2.324", "Ga#4": "-0.455 1.523 -2.327", "Ga#5": "0.878 1.484 0.864", "Ga#6": "0.868 -1.493 0.864", "Ga#7": "-1.948 -0.005 0.297", "Ga#8": "2.391 0.011 -1.696"}, "largest_force_left_eV/Å": 0.009}, "electrons_in_r²SCAN": {"net_spin_μB": 0, "least_gap_within_one_spin_at_the_k_point_eV": 2.84, "energies_of_other_net_spins_above_it_unrelaxed_eV": {"2 μB": 3.1}}, "top_of_the_host's_phonon_bands_in_r²SCAN": "809 cm⁻¹, from the force constants of a perfect cell of 170 sites. Those lack the long-range field of the longest longitudinal optical waves, which may lie higher, or in a gap. Without that field a gap among the optical bands can also close, and a mode in it then isn't listed.", "local_modes": [{"r²SCAN_wavenumber_cm⁻¹": 836, "degeneracy": 1, "lies": "3% above the host's phonon bands, but so near them that the longest longitudinal optical waves, which the cell lacks, may reach it", "shares_of_its_kinetic_energy": {"C#1": 0.76, "N#2": 0.15}, "moves_for_a_longest_of_1": {"C#1": "0.86 0.04 0.51", "N#2": "-0.28 -0.01 -0.29", "Ga#5": "-0.03 -0.05 -0.03", "Ga#6": "-0.02 0.04 -0.03", "Ga#7": "-0.05 0.00 0.00"}, "changes_of_bonds_with_those_moves": {"C#1–N#2": 0.49, "N#2–Ga#3": -0.28, "N#2–Ga#4": -0.26, "N#2–Ga#8": 0.27, "C#1–Ga#5": -0.71, "C#1–Ga#6": -0.64, "C#1–Ga#7": 0.82}, "isotopes_in_r²SCAN": [{"change": "¹⁵N in place of ¹⁴N at N#2", "wavenumber_cm⁻¹": 832, "shift_cm⁻¹": -3.5}, {"change": "¹³C in place of ¹²C at C#1", "no_value": "It then mixes with other modes, or no longer counts as local."}], "by_method_cm⁻¹": {"r²SCAN": 836, "HSE06": 834, "PBEsol": 809, "RPBE": 820}, "methods'_range_as_%_of_their_mean": 3.3}, {"r²SCAN_wavenumber_cm⁻¹": 819, "degeneracy": 1, "lies": "1% above the host's phonon bands, but so near them that the longest longitudinal optical waves, which the cell lacks, may reach it", "motion": "It's shared by C#1 and N#2.", "shares_of_its_kinetic_energy": {"C#1": 0.59, "N#2": 0.33}, "moves_for_a_longest_of_1": {"C#1": "-0.63 0.00 0.78", "N#2": "0.24 0.00 -0.65", "Ga#7": "0.06 0.00 -0.01"}, "changes_of_bonds_with_those_moves": {"C#1–N#2": 1.6, "N#2–Ga#3": -0.17, "N#2–Ga#4": -0.18, "N#2–Ga#8": -0.31, "C#1–Ga#7": -0.8}, "isotopes_in_r²SCAN": [{"change": "¹⁵N in place of ¹⁴N at N#2", "no_value": "It then mixes with other modes, or no longer counts as local."}, {"change": "¹³C in place of ¹²C at C#1", "no_value": "It then mixes with other modes, or no longer counts as local."}], "by_method_cm⁻¹": {"r²SCAN": 819, "HSE06": 875, "PBEsol": 855, "RPBE": 840}, "methods'_range_as_%_of_their_mean": 6.7}], "light_atoms_in_r²SCAN": [{"atom": "N#2", "neighbours_Å": {"C#1": 1.564, "Ga#3": 1.915, "Ga#4": 1.916, "Ga#8": 2.005}, "principal_axes": [{"axis": "0.00 1.00 0.00", "force_constant_eV/Å²": 24.3, "own_wavenumber_cm⁻¹": 687, "quartiles_cm⁻¹": [670, 710, 730]}, {"axis": "0.81 0.00 0.59", "force_constant_eV/Å²": 23.6, "own_wavenumber_cm⁻¹": 676, "quartiles_cm⁻¹": [660, 690, 710]}, {"axis": "0.59 0.00 -0.81", "force_constant_eV/Å²": 20.4, "own_wavenumber_cm⁻¹": 629, "quartiles_cm⁻¹": [500, 530, 820]}]}, {"atom": "C#1", "neighbours_Å": {"N#2": 1.564, "Ga#5": 1.928, "Ga#6": 1.931, "Ga#7": 1.971}, "principal_axes": [{"axis": "-0.95 -0.06 -0.29", "force_constant_eV/Å²": 27.3, "own_wavenumber_cm⁻¹": 787, "quartiles_cm⁻¹": [820, 840, 840]}, {"axis": "0.06 -1.00 0.00", "force_constant_eV/Å²": 25.0, "own_wavenumber_cm⁻¹": 753, "quartiles_cm⁻¹": [740, 800, 800]}, {"axis": "-0.29 -0.01 0.96", "force_constant_eV/Å²": 21.3, "own_wavenumber_cm⁻¹": 695, "quartiles_cm⁻¹": [500, 820, 820]}]}], "bonds_by_method_Å": {"C#1–N#2": {"r²SCAN": 1.564, "HSE06": 1.55, "PBEsol": 1.542, "RPBE": 1.553}}, "host_crystal": {"primitive_cell_Å": ["0.0000 3.0398 0.0000", "-1.3888 0.0000 5.6410", "6.1283 -1.5199 0.0022"], "supercell_matrices": {"80 sites": [[-1, 1, -1], [2, 0, -1], [-3, -1, -1]]}}, "run_times": ["r²SCAN relaxation, force constants and local modes, in VASP, in the small cell (80 atoms): 3,251 s on 16 vCPUs (AMD EPYC).", "HSE06 relaxation and displacements, in VASP, in the small cell (80 atoms): 4,541 s on 32 vCPUs (AMD EPYC).", "PBEsol relaxation and displacements, in VASP, in the small cell (80 atoms): 425 s on 16 vCPUs (AMD EPYC).", "RPBE relaxation and displacements, in VASP, in the small cell (80 atoms): 759 s on 16 vCPUs (AMD EPYC).", "r²SCAN single point at another spin, in VASP, in the small cell (80 atoms): 432 s on 16 vCPUs (AMD EPYC)."]}